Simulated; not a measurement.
{"series": "Wet etching by HF₂⁻, with 3 further water molecules: SiF₃ bound to a bridging C", "what_changes": "the group that leaves", "about": "These values are gathered from the members' own records, and the series may have further members that aren't given here. A pair of members is compared in the methods that have both. The methods disagree on it if two put it in opposite orders, each by more than any stated margin, and it's otherwise too close to tell if one is within that margin. Signs are counted likewise. A percentage is null where the mean size is within the margin. Agreement between methods doesn't show that they're right.", "quantities": [{"quantity": "the free-energy barrier at 25 °C, in kJ/mol, as the largest rise from the separate reactants, their complex or an intermediate", "methods_and_checks": ["Each cluster is a free molecule, whose name gives the bond that breaks after a dash, or as atoms 1 and 2 of its SMILES, and one step's rate isn't a film's etch rate. The functionals' values are def2-TZVPD single points by PySCF 2.15.1, in SMD water unless another continuum is named, on B3LYP-D4's structures, which a learned potential proposed, and with B3LYP-D4's vibrations. Any CCSD(T) is Psi4 1.11's DLPNO, with MP2's correction to the basis limit and ωB97M-V's solvation. The separate reactants are the cluster alone, and the etchant with its waters, each at 1 mol/L but for water, which is pure. Every method's barrier is along the path whose top is the lowest found by ωB97M-V, though it may start from a minimum beside that path, and every method's highest free energy is on that same path, which needn't be the lowest by the other methods. These calculations missed their check against measurements. ωB97M-V's barriers are 13 kJ/mol (17%) off on average for molecules in water, and order 49 of 53 clearly different pairs rightly, but its differences are about as far off as the measured ones are large. Against films' etch rates it's 27 kJ/mol (30%) off for Si, Ge and their compounds, and 44 (54%) too low for metals' oxides. It orders only 24 of 35 clear pairs of films rightly, and wrongly makes nitride faster than silica in dilute HF, and Ge slower than Si in H₂O₂."], "members": [{"member": "SiF₃–CH₃", "note": "Associative.", "ωB97M-V": 116.9, "PBE0-D3(BJ)": 123.1, "r²SCAN-D4": 99.0, "LC-ωPBE-D3(BJ)": 127.3, "CCSD(T)": 132.7, "ωB97M-V in C-PCM": 117.6}, {"member": "SiF₃–CH₂CH₂SiH₃", "note": "Associative.", "ωB97M-V": 114.6, "PBE0-D3(BJ)": 122.0, "r²SCAN-D4": 96.3, "LC-ωPBE-D3(BJ)": 125.9, "ωB97M-V in C-PCM": 116.1}, {"member": "SiF₃–CH₂SiH₃", "note": "Associative.", "ωB97M-V": 112.2, "PBE0-D3(BJ)": 116.8, "r²SCAN-D4": 95.0, "LC-ωPBE-D3(BJ)": 121.2, "CCSD(T)": 131.5, "ωB97M-V in C-PCM": 116.2}, {"member": "SiF₃–CH₂Si(OH)₃", "note": "Associative.", "ωB97M-V": 104.4, "PBE0-D3(BJ)": 107.6, "r²SCAN-D4": 92.9, "LC-ωPBE-D3(BJ)": 115.5, "ωB97M-V in C-PCM": 109.5}, {"member": "SiF₃–CH(SiH₃)₂", "note": "Associative.", "ωB97M-V": 103.0, "PBE0-D3(BJ)": 108.7, "r²SCAN-D4": 90.5, "LC-ωPBE-D3(BJ)": 116.2, "ωB97M-V in C-PCM": 108.1}, {"member": "SiF₃–C(SiH₃)₃", "note": "Associative. Its record lists a doubt.", "ωB97M-V": 87.6, "PBE0-D3(BJ)": 91.8, "r²SCAN-D4": 73.4, "LC-ωPBE-D3(BJ)": 110.6, "ωB97M-V in C-PCM": 99.9}], "agreement": {"margin": 4.0, "all methods": {"on_each_member's_sign": {"agree": 6, "disagree": 0}, "on_each_pair's_order": {"agree": 9, "disagree": 0, "too_close_to_tell": 6}}, "PBE0-D3(BJ) against ωB97M-V": {"on_each_member's_sign": {"agree": 6, "disagree": 0}, "on_each_pair's_order": {"agree": 12, "disagree": 0, "too_close_to_tell": 3}, "mean_difference": 5.22, "mean_absolute_difference_as_percent_of_the_mean_size": 4.9, "mean_absolute_difference_in_changes_between_members_as_percent_of_their_mean_size": 14.9}, "r²SCAN-D4 against ωB97M-V": {"on_each_member's_sign": {"agree": 6, "disagree": 0}, "on_each_pair's_order": {"agree": 9, "disagree": 0, "too_close_to_tell": 6}, "mean_difference": -15.3, "mean_absolute_difference_as_percent_of_the_mean_size": 14.3, "mean_absolute_difference_in_changes_between_members_as_percent_of_their_mean_size": 28.1}, "LC-ωPBE-D3(BJ) against ωB97M-V": {"on_each_member's_sign": {"agree": 6, "disagree": 0}, "on_each_pair's_order": {"agree": 12, "disagree": 0, "too_close_to_tell": 3}, "mean_difference": 13.0, "mean_absolute_difference_as_percent_of_the_mean_size": 12.2, "mean_absolute_difference_in_changes_between_members_as_percent_of_their_mean_size": 41.6}, "ωB97M-V in C-PCM against ωB97M-V": {"on_each_member's_sign": {"agree": 6, "disagree": 0}, "on_each_pair's_order": {"agree": 11, "disagree": 0, "too_close_to_tell": 4}, "mean_difference": 4.78, "mean_absolute_difference_as_percent_of_the_mean_size": 4.5, "mean_absolute_difference_in_changes_between_members_as_percent_of_their_mean_size": 37.0}, "CCSD(T) against ωB97M-V": {"on_each_member's_sign": {"agree": 2, "disagree": 0}, "on_each_pair's_order": {"agree": 0, "disagree": 0, "too_close_to_tell": 1}, "mean_difference": 17.5, "mean_absolute_difference_as_percent_of_the_mean_size": 15.3, "mean_absolute_difference_in_changes_between_members_as_percent_of_their_mean_size": 74.5}}}, {"quantity": "the path's highest free energy above the separate reactants at 25 °C, in kJ/mol", "methods_and_checks": ["Each cluster is a free molecule, whose name gives the bond that breaks after a dash, or as atoms 1 and 2 of its SMILES, and one step's rate isn't a film's etch rate. The functionals' values are def2-TZVPD single points by PySCF 2.15.1, in SMD water unless another continuum is named, on B3LYP-D4's structures, which a learned potential proposed, and with B3LYP-D4's vibrations. Any CCSD(T) is Psi4 1.11's DLPNO, with MP2's correction to the basis limit and ωB97M-V's solvation. The separate reactants are the cluster alone, and the etchant with its waters, each at 1 mol/L but for water, which is pure. Every method's barrier is along the path whose top is the lowest found by ωB97M-V, though it may start from a minimum beside that path, and every method's highest free energy is on that same path, which needn't be the lowest by the other methods. These calculations missed their check against measurements. ωB97M-V's barriers are 13 kJ/mol (17%) off on average for molecules in water, and order 49 of 53 clearly different pairs rightly, but its differences are about as far off as the measured ones are large. Against films' etch rates it's 27 kJ/mol (30%) off for Si, Ge and their compounds, and 44 (54%) too low for metals' oxides. It orders only 24 of 35 clear pairs of films rightly, and wrongly makes nitride faster than silica in dilute HF, and Ge slower than Si in H₂O₂."], "members": [{"member": "SiF₃–CH₃", "ωB97M-V": 116.9, "PBE0-D3(BJ)": 123.1, "r²SCAN-D4": 99.0, "LC-ωPBE-D3(BJ)": 127.3, "CCSD(T)": 132.7, "ωB97M-V in C-PCM": 117.6}, {"member": "SiF₃–CH₂CH₂SiH₃", "ωB97M-V": 114.6, "PBE0-D3(BJ)": 122.0, "r²SCAN-D4": 96.3, "LC-ωPBE-D3(BJ)": 125.9, "ωB97M-V in C-PCM": 116.1}, {"member": "SiF₃–CH₂SiH₃", "ωB97M-V": 112.2, "PBE0-D3(BJ)": 116.8, "r²SCAN-D4": 95.0, "LC-ωPBE-D3(BJ)": 121.2, "CCSD(T)": 131.5, "ωB97M-V in C-PCM": 116.2}, {"member": "SiF₃–CH₂Si(OH)₃", "ωB97M-V": 102.7, "PBE0-D3(BJ)": 105.4, "r²SCAN-D4": 82.4, "LC-ωPBE-D3(BJ)": 115.5, "ωB97M-V in C-PCM": 104.8}, {"member": "SiF₃–CH(SiH₃)₂", "ωB97M-V": 102.0, "PBE0-D3(BJ)": 108.7, "r²SCAN-D4": 84.3, "LC-ωPBE-D3(BJ)": 116.2, "ωB97M-V in C-PCM": 106.7}, {"member": "SiF₃–C(SiH₃)₃", "ωB97M-V": 87.6, "PBE0-D3(BJ)": 91.8, "r²SCAN-D4": 71.8, "LC-ωPBE-D3(BJ)": 110.6, "ωB97M-V in C-PCM": 99.9}], "agreement": {"margin": 4.0, "all methods": {"on_each_member's_sign": {"agree": 6, "disagree": 0}, "on_each_pair's_order": {"agree": 11, "disagree": 0, "too_close_to_tell": 4}}, "PBE0-D3(BJ) against ωB97M-V": {"on_each_member's_sign": {"agree": 6, "disagree": 0}, "on_each_pair's_order": {"agree": 12, "disagree": 0, "too_close_to_tell": 3}, "mean_difference": 5.3, "mean_absolute_difference_as_percent_of_the_mean_size": 5.0, "mean_absolute_difference_in_changes_between_members_as_percent_of_their_mean_size": 16.8}, "r²SCAN-D4 against ωB97M-V": {"on_each_member's_sign": {"agree": 6, "disagree": 0}, "on_each_pair's_order": {"agree": 11, "disagree": 0, "too_close_to_tell": 4}, "mean_difference": -17.9, "mean_absolute_difference_as_percent_of_the_mean_size": 16.9, "mean_absolute_difference_in_changes_between_members_as_percent_of_their_mean_size": 13.4}, "LC-ωPBE-D3(BJ) against ωB97M-V": {"on_each_member's_sign": {"agree": 6, "disagree": 0}, "on_each_pair's_order": {"agree": 12, "disagree": 0, "too_close_to_tell": 3}, "mean_difference": 13.5, "mean_absolute_difference_as_percent_of_the_mean_size": 12.7, "mean_absolute_difference_in_changes_between_members_as_percent_of_their_mean_size": 42.8}, "ωB97M-V in C-PCM against ωB97M-V": {"on_each_member's_sign": {"agree": 6, "disagree": 0}, "on_each_pair's_order": {"agree": 11, "disagree": 0, "too_close_to_tell": 4}, "mean_difference": 4.22, "mean_absolute_difference_as_percent_of_the_mean_size": 4.0, "mean_absolute_difference_in_changes_between_members_as_percent_of_their_mean_size": 35.9}, "CCSD(T) against ωB97M-V": {"on_each_member's_sign": {"agree": 2, "disagree": 0}, "on_each_pair's_order": {"agree": 0, "disagree": 0, "too_close_to_tell": 1}, "mean_difference": 17.5, "mean_absolute_difference_as_percent_of_the_mean_size": 15.3, "mean_absolute_difference_in_changes_between_members_as_percent_of_their_mean_size": 74.5}}}]}